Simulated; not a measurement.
{"formula": "Y3AgSiS7", "space_group": "P6_3", "property": "Bader charges", "method": {"name": "r²SCAN, with Bader's analysis of the density", "program": "our DFT code", "known_error": "In our tests on over 100 crystals, our DFT code's and VASP's mean charges of an element differed by 0.01 e in the median, and by about 0.3 e at most, in perchlorates, where our DFT code's match a calculation with all the electrons."}, "notes": ["Sites are numbered by element in the order of the structure's list, and are given only where an element's atoms differ by 0.05 e or more.", "A Bader charge is not an oxidation state: in a salt it's usually smaller, and in an alloy it also counts how the atoms share the space.", "Our own script averages the atoms' charges, and gives any maximum of the density on a bond between two like atoms of a non-metal or metalloid to those atoms.", "The remaining notes are on the crystal's structure and ground state.", "r²SCAN puts Cu's and Ag's filled d levels too high, so such a compound's gap is typically 0.6 to 1.1 eV too narrow, and can close."], "structure": {"cell": {"a": 10.05, "c": 5.665}, "sites": [["Ag", "2a", 0, 0, 0], ["Y", "6c", 0.1284, 0.361, 0.431], ["Si", "2b", "1/3", "2/3", 0.8389], ["S", "2b", "1/3", "2/3", 0.2097], ["S", "6c", 0.0994, 0.2731, 0.9568], ["S", "6c", 0.1106, 0.5865, 0.689]], "relaxed_in": "r²SCAN", "starting_structure": "a guess, made by putting other elements into another crystal's structure, and relaxing or resizing it with learned potentials"}, "values": {"mean_charges_e": {"Ag": 0.22, "Y": 2.05, "Si": 2.71, "S": -1.3}, "charges_of_unlike_sites_e": {"S1": -1.4, "S2": -1.2, "S3": -1.36}, "mean_basin_volumes_Å3": {"Ag": 17.1, "Y": 14.7, "Si": 5.3, "S": 25.9}}, "ground_state": {"method": "r²SCAN", "program": "our DFT code", "energy_above_hull_meV_per_atom": 11, "magnetic_order": "none"}, "run_times": {"this_property": ["Our DFT code, r²SCAN single point with Bader charges (24 atoms, 112 k-points): 14 s on 16 vCPUs (AMD EPYC)."]}}